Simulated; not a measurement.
{"material": "amorphous Al₇₂Si₂₈ oxide", "family": "silicate, aluminate and oxynitride glasses", "design": {"Al": 72, "Mg": 0, "Sr": 0, "La": 0, "Y": 0, "Sc": 0, "Ta": 0, "Ti": 0, "nitrogen": 0}, "nominal_atomic_percent": {"Al": 27.27, "Si": 10.61, "O": 62.12}, "method": "One small cell of this glass, which a learned potential quenched from the melt. r²SCAN in the DFT code relaxed the atoms without spin, in a cell whose volume the potential had set, and HSE06 was run on the result. A gap lies between a cell's highest filled and lowest empty levels at Γ, so tail and defect states count. The formation energy is from the elements' crystals and O₂ and N₂ molecules, with no correction. The quench is many orders of magnitude faster than any real melt's, and the glass has no hydrogen or pores, so a deposited film may be denser or lighter. This composition may crystallise or unmix when it is really melted.", "check_against_measurements": "None of these values has been checked against measurements.", "atoms_in_the_cell": {"Al": 22, "O": 51, "Si": 9}, "shows_crystalline_order": false, "formation_energy_ev_per_atom": -3.032, "r2scan_gap_ev": 4.318, "hse06_gap_ev": 5.419, "relaxation": {"converged": true, "steps": 6, "energy_change_ev": -0.074, "largest_force_left_ev_per_angstrom": 0.018}, "structure_from_the_learned_potential": {"cubic_cell_side_angstrom": 10.05, "positions_angstrom": {"Al": [[1.871, 0.619, 10.034], [5.638, 7.472, 7.76], [4.088, 1.487, 8.097], [4.896, 3.216, 5.534], [8.303, 6.251, 8.447], [6.483, 7.584, 0.702], [6.398, 9.954, 2.695], [9.327, 1.585, 3.136], [2.37, 2.232, 2.042], [9.544, 1.101, 7.745], [0.9, 3.64, 9.432], [3.185, 9.615, 3.074], [0.516, 8.642, 7.891], [7.031, 4.494, 0.561], [1.419, 6.251, 8.9], [1.723, 3.559, 6.479], [7.316, 4.45, 3.718], [5.092, 0.01, 5.565], [7.503, 1.171, 5.266], [0.617, 6.164, 1.525], [3.077, 9.135, 7.386], [8.062, 8.448, 6.113]], "O": [[6.842, 9.641, 5.765], [2.99, 7.946, 2.721], [9.121, 9.469, 7.106], [2.171, 6.628, 0.638], [6.266, 4.228, 2.13], [7.703, 4.39, 5.411], [4.836, 5.918, 8.004], [1.5, 4.566, 8.014], [1.492, 9.318, 6.428], [2.144, 7.741, 8.162], [7.801, 5.964, 3.065], [1.858, 2.469, 0.327], [7.341, 7.209, 7.23], [0.562, 0.01, 9.006], [6.013, 0.327, 1.053], [3.149, 0.213, 8.903], [7.606, 0.954, 3.46], [3.902, 2.866, 2.502], [8.188, 2.116, 6.718], [3.763, 3.199, 8.268], [3.247, 3.476, 5.727], [8.839, 3.366, 3.43], [7.438, 6.212, 0.024], [5.401, 4.307, 4.256], [5.798, 1.745, 5.29], [4.814, 7.283, 0.885], [9.585, 1.144, 1.45], [7.172, 8.331, 2.228], [1.022, 1.772, 6.664], [3.816, 5.453, 2.371], [4.904, 9.761, 3.708], [4.634, 8.467, 6.738], [9.751, 2.402, 8.998], [8.229, 4.563, 8.017], [5.678, 4.1, 9.68], [2.277, 0.402, 4.298], [9.748, 0.775, 4.709], [5.702, 1.091, 8.502], [1.035, 2.578, 3.138], [0.567, 4.151, 5.328], [8.009, 0.705, 9.423], [8.614, 7.979, 4.536], [0.339, 5.142, 0.091], [9.856, 7.06, 8.415], [5.92, 3.71, 7.037], [6.327, 8.596, 9.23], [0.826, 5.179, 2.898], [8.115, 3.183, 0.685], [2.546, 0.475, 1.655], [3.771, 0.685, 6.554], [9.651, 7.485, 2.012]], "Si": [[8.41, 7.432, 3.047], [7.62, 3.707, 6.819], [8.819, 1.85, 0.238], [6.44, 0.2, 9.569], [4.952, 4.323, 8.305], [1.179, 0.582, 5.445], [4.736, 4.203, 2.741], [0.338, 3.957, 3.772], [3.481, 6.876, 1.651]]}}, "structure_relaxed_by_dft": {"cubic_cell_side_angstrom": 10.05, "positions_angstrom": {"Al": [[1.87, 0.635, 10.038], [5.631, 7.438, 7.756], [4.08, 1.477, 8.084], [4.896, 3.213, 5.522], [8.296, 6.244, 8.441], [6.492, 7.585, 0.713], [6.392, 9.957, 2.689], [9.321, 1.588, 3.129], [2.369, 2.243, 2.058], [9.528, 1.093, 7.773], [0.905, 3.656, 9.43], [3.169, 9.622, 3.091], [0.52, 8.645, 7.89], [7.017, 4.485, 0.553], [1.407, 6.255, 8.884], [1.724, 3.565, 6.454], [7.306, 4.47, 3.728], [5.111, 0.019, 5.567], [7.537, 1.163, 5.257], [0.637, 6.167, 1.536], [3.077, 9.137, 7.38], [8.059, 8.436, 6.104]], "O": [[6.852, 9.637, 5.751], [2.983, 7.952, 2.735], [9.108, 9.457, 7.12], [2.188, 6.629, 0.648], [6.258, 4.266, 2.127], [7.718, 4.437, 5.424], [4.843, 5.891, 8.05], [1.514, 4.56, 8.005], [1.482, 9.307, 6.426], [2.142, 7.754, 8.187], [7.845, 5.963, 3.058], [1.86, 2.487, 0.334], [7.331, 7.187, 7.211], [0.559, 0.016, 9.002], [6.015, 0.33, 1.044], [3.136, 0.221, 8.896], [7.599, 0.959, 3.447], [3.899, 2.879, 2.529], [8.185, 2.126, 6.717], [3.771, 3.187, 8.265], [3.237, 3.445, 5.683], [8.817, 3.357, 3.442], [7.426, 6.206, 0.013], [5.416, 4.318, 4.259], [5.818, 1.747, 5.279], [4.828, 7.286, 0.898], [9.558, 1.133, 1.444], [7.191, 8.334, 2.235], [1.019, 1.768, 6.674], [3.806, 5.462, 2.389], [4.897, 9.766, 3.71], [4.633, 8.454, 6.76], [9.746, 2.418, 9.007], [8.217, 4.556, 8.033], [5.692, 4.019, 9.673], [2.25, 0.428, 4.3], [9.717, 0.782, 4.729], [5.694, 1.048, 8.467], [1.007, 2.558, 3.135], [0.554, 4.145, 5.321], [8.003, 0.742, 9.398], [8.648, 7.983, 4.539], [0.351, 5.17, 0.077], [9.849, 7.057, 8.385], [5.916, 3.704, 7.024], [6.352, 8.587, 9.233], [0.817, 5.154, 2.886], [8.14, 3.209, 0.713], [2.551, 0.49, 1.662], [3.776, 0.664, 6.544], [9.679, 7.501, 2.007]], "Si": [[8.44, 7.437, 3.043], [7.615, 3.718, 6.811], [8.808, 1.87, 0.239], [6.442, 0.194, 9.552], [4.968, 4.29, 8.312], [1.155, 0.579, 5.457], [4.738, 4.216, 2.755], [0.32, 3.942, 3.767], [3.489, 6.881, 1.665]]}}, "run_times": ["a learned potential's quench at 7 K/ps in LAMMPS, 4 melts to a run, 4 runs (399 to 401 atoms): 3,565 to 3,645 s each on 4 vCPUs (AMD EPYC).", "a learned potential's quench of 6 small cells in LAMMPS (79 atoms): 213 s on 4 vCPUs (AMD EPYC).", "r²SCAN relaxation, 6 runs (79 to 82 atoms): 22 to 39 s each on 16 vCPUs (AMD EPYC, Intel Xeon).", "r²SCAN single point, 6 runs (79 to 82 atoms): 5 to 6 s each on 16 vCPUs (AMD EPYC, Intel Xeon).", "HSE06 single point, 6 runs (79 to 82 atoms): 10 to 30 s each on 16 vCPUs (AMD EPYC, Intel Xeon)."]}